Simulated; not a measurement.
{"material": "amorphous Si₇₉Al₂₁ oxide", "family": "silicate, aluminate and oxynitride glasses", "design": {"Al": 21, "Mg": 0, "Sr": 0, "La": 0, "Y": 0, "Sc": 0, "Ta": 0, "Ti": 0, "nitrogen": 0}, "nominal_atomic_percent": {"Si": 27.29, "Al": 7.25, "O": 65.46}, "method": "One small cell of this glass, which a learned potential quenched from the melt. r²SCAN in the DFT code relaxed the atoms without spin, in a cell whose volume the potential had set, and HSE06 was run on the result. A gap lies between a cell's highest filled and lowest empty levels at Γ, so tail and defect states count. The formation energy is from the elements' crystals and O₂ and N₂ molecules, with no correction. The quench is many orders of magnitude faster than any real melt's, and the glass has no hydrogen or pores, so a deposited film may be denser or lighter. This composition may crystallise or unmix when it is really melted.", "check_against_measurements": "None of these values has been checked against measurements.", "atoms_in_the_cell": {"Al": 6, "O": 53, "Si": 22}, "shows_crystalline_order": false, "formation_energy_ev_per_atom": -2.94, "r2scan_gap_ev": 5.05, "hse06_gap_ev": 6.175, "relaxation": {"converged": true, "steps": 16, "energy_change_ev": -0.123, "largest_force_left_ev_per_angstrom": 0.047}, "structure_from_the_learned_potential": {"cubic_cell_side_angstrom": 10.588, "positions_angstrom": {"Al": [[2.024, 6.734, 1.723], [4.905, 2.364, 9.286], [2.22, 2.269, 8.887], [5.833, 0.488, 1.071], [9.085, 3.423, 4.828], [4.24, 9.171, 3.379]], "O": [[6.039, 6.651, 8.342], [10.085, 10.047, 0.205], [9.631, 4.081, 3.351], [6.821, 7.539, 6.131], [3.02, 10.292, 3.735], [2.122, 0.675, 9.494], [9.879, 9.767, 3.109], [9.013, 7.807, 0.707], [3.232, 2.243, 2.982], [5.1, 7.516, 0.039], [0.543, 7.788, 9.646], [7.111, 5.95, 0.197], [5.307, 2.44, 5.973], [7.438, 0.048, 0.712], [9.105, 1.417, 4.609], [5.212, 3.854, 3.872], [7.534, 10.138, 5.816], [3.766, 2.04, 7.899], [2.677, 5.861, 0.327], [4.721, 0.739, 10.178], [8.968, 6.438, 9.143], [3.297, 3.172, 10.007], [3.844, 9.395, 8.549], [0.904, 3.015, 8.219], [10.227, 7.966, 7.3], [2.733, 1.709, 5.463], [1.214, 5.463, 2.561], [8.122, 8.348, 4.095], [8.963, 3.769, 8.419], [8.398, 1.509, 7.244], [9.661, 6.762, 3.131], [5.401, 5.222, 6.156], [8.91, 1.608, 9.852], [3.568, 7.717, 2.345], [5.614, 1.936, 1.979], [3.092, 9.29, 0.324], [4.92, 4.94, 9.83], [9.574, 5.267, 0.999], [5.567, 8.958, 4.381], [0.94, 8.091, 1.55], [0.892, 1.254, 3.583], [4.26, 7.688, 6.627], [4.334, 10.479, 6.36], [7.459, 3.745, 5.258], [0.424, 5.53, 7.968], [10.205, 10.361, 6.301], [9.408, 1.371, 1.888], [10.171, 3.794, 6.092], [6.576, 2.546, 8.947], [4.227, 4.199, 1.622], [0.262, 8.253, 4.853], [5.101, 9.6, 1.798], [2.004, 9.124, 6.636]], "Si": [[8.938, 0.588, 0.511], [4.245, 8.421, 1.003], [8.676, 6.317, 0.15], [4.616, 3.013, 2.637], [8.165, 2.367, 8.633], [3.638, 4.603, 0.2], [3.597, 9.137, 6.982], [10.367, 6.911, 8.497], [9.679, 8.246, 3.724], [0.429, 8.936, 6.302], [8.789, 0.527, 6.052], [5.882, 3.857, 5.341], [6.966, 8.77, 5.102], [3.384, 10.346, 9.746], [4.064, 1.5, 6.36], [10.194, 5.337, 2.548], [5.599, 6.726, 6.792], [10.483, 8.488, 0.407], [9.992, 0.779, 3.254], [2.462, 1.189, 3.923], [5.832, 6.28, 9.874], [10.4, 4.028, 7.648]]}}, "structure_relaxed_by_dft": {"cubic_cell_side_angstrom": 10.588, "positions_angstrom": {"Al": [[2.012, 6.77, 1.703], [4.916, 2.372, 9.306], [2.205, 2.268, 8.85], [5.851, 0.514, 1.058], [9.069, 3.516, 4.784], [4.374, 9.063, 3.418]], "O": [[5.709, 6.416, 8.369], [10.127, 10.119, 0.19], [9.561, 4.184, 3.289], [6.694, 7.736, 6.496], [3.11, 10.08, 3.908], [2.109, 0.685, 9.503], [9.574, 9.741, 3.178], [9.024, 7.887, 0.586], [3.295, 1.96, 3.057], [5.125, 7.529, 0.045], [0.536, 7.856, 9.557], [7.172, 6.004, 0.134], [5.269, 2.503, 5.973], [7.472, 0.114, 0.725], [9.13, 1.487, 4.609], [5.176, 3.813, 3.819], [7.491, 10.246, 5.753], [3.787, 1.988, 7.914], [2.662, 5.899, 0.291], [4.73, 0.732, 10.162], [8.978, 6.499, 9.035], [3.289, 3.21, 9.943], [3.822, 9.39, 8.531], [0.884, 2.977, 8.148], [10.318, 7.898, 7.143], [2.723, 1.592, 5.522], [1.182, 5.533, 2.559], [8.369, 8.09, 4.699], [8.962, 3.796, 8.38], [8.438, 1.52, 7.262], [9.608, 6.862, 3.0], [5.395, 5.313, 6.009], [8.943, 1.683, 9.873], [3.612, 7.704, 2.319], [5.567, 2.029, 1.833], [3.121, 9.309, 0.321], [5.008, 4.841, 10.203], [9.633, 5.356, 0.902], [5.777, 8.782, 4.313], [0.963, 8.145, 1.474], [0.919, 0.972, 3.646], [4.135, 7.688, 6.561], [4.44, 10.469, 6.36], [7.431, 3.774, 5.231], [0.464, 5.516, 7.98], [10.166, 10.324, 6.234], [9.483, 1.384, 1.91], [10.169, 3.868, 6.043], [6.585, 2.551, 8.936], [3.785, 4.08, 1.769], [0.46, 8.324, 4.715], [5.134, 9.608, 1.812], [2.011, 9.275, 6.616]], "Si": [[8.977, 0.642, 0.52], [4.273, 8.442, 1.001], [8.724, 6.391, 0.048], [4.508, 2.94, 2.641], [8.185, 2.4, 8.635], [3.548, 4.579, 0.281], [3.593, 9.175, 6.955], [10.408, 6.931, 8.421], [9.694, 8.222, 3.813], [0.477, 8.957, 6.203], [8.791, 0.57, 6.033], [5.856, 3.89, 5.28], [7.045, 8.743, 5.285], [3.379, 10.362, 9.727], [4.095, 1.481, 6.371], [10.168, 5.418, 2.478], [5.474, 6.738, 6.813], [10.499, 8.547, 0.333], [9.96, 0.721, 3.293], [2.488, 0.967, 4.02], [5.8, 6.223, 9.943], [10.403, 4.047, 7.61]]}}, "run_times": ["a learned potential's quench at 7 K/ps in LAMMPS, 4 melts to a run, 4 runs (400 to 402 atoms): 3,834 to 3,898 s each on 4 vCPUs (AMD EPYC).", "a learned potential's quench of 6 small cells in LAMMPS (81 atoms): 291 s on 4 vCPUs (AMD EPYC).", "r²SCAN relaxation, 6 runs (81 atoms): 17 to 79 s each on 16 vCPUs (AMD EPYC, Intel Xeon).", "r²SCAN single point, 6 runs (81 atoms): 5 to 12 s each on 16 vCPUs (AMD EPYC).", "HSE06 single point, 6 runs (81 atoms): 13 to 28 s each on 16 vCPUs (AMD EPYC, Intel Xeon)."]}